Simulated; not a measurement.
{"series": "Single impacts of Ar at 50 eV on α-quartz SiO₂(0001) with 9.7 geminal silanols per nm², after 6.3 exchanges per nm² of OH for Cl, along the normal", "what_changes": "the aim", "about": "These values are gathered from the members' own records, and the series may have further members that aren't given here. A pair of members is compared in the methods that have both. The methods disagree on it if two put it in opposite orders, each by more than any stated margin, and it's otherwise too close to tell if one is within that margin. Signs are counted likewise. A percentage is null where the mean size is within the margin. Agreement between methods doesn't show that they're right.", "quantities": [{"quantity": "the share of its energy that the projectile takes away, in %", "methods_and_checks": ["Each value is from one trajectory of a neutral atom into a slab at rest, by Born–Oppenheimer dynamics in VASP in the functional that is named. It hasn't been checked against measurements. The periodic cells are small, which can change what leaves and the damage. Such cells were tested against much larger ones with Ar, on a learned potential. Where either cell lost an atom off its top, both lost as many in about 70%. The counts of broken bonds differed by 28% of their mean. Bonds are judged by distance."], "members": [{"member": "a point 0.1 Å from the highest Si atom", "note": "In r²SCAN: The Ar is reflected, and keeps 0.38 eV (0.8% of its energy). Knocked off the top: HCl (loose before the impact). Once relaxed, atoms of the slab that have moved by over 1 Å: 2 Si, 1 Cl, 4 O and 1 H (the deepest began 4.2 Å beneath the host's top). The furthest move is 2.01 Å. Bonds between its remaining atoms that are broken: 2 Si–O and 1 Si–Cl. New ones: 2 Si–O and 1 Si–Cl (1.63 to 2.03 Å). Its own record lists a doubt.", "r²SCAN": 0.8}, {"member": "point 1 of an evenly scattered sequence", "note": "In r²SCAN: The Ar is still trapped at the end, and once relaxed lies 5.5 Å beneath the host's top, 2.45 Å from the nearest O. Nothing leaves within 447 fs. Once relaxed, the slab's remaining atoms are within 0.8 Å of their places, and no bond between them is broken or new. Its own record lists a doubt.", "r²SCAN": 0.0}]}, {"quantity": "the projectile's greatest depth beneath the host's highest atom, in Å", "methods_and_checks": ["Each value is from one trajectory of a neutral atom into a slab at rest, by Born–Oppenheimer dynamics in VASP in the functional that is named. It hasn't been checked against measurements."], "members": [{"member": "a point 0.1 Å from the highest Si atom", "note": "Its own record lists a doubt.", "r²SCAN": 0.03}, {"member": "point 1 of an evenly scattered sequence", "note": "Its own record lists a doubt.", "r²SCAN": 6.29}]}, {"quantity": "the greatest kinetic energy of any of the slab's atoms, in eV", "methods_and_checks": ["Each value is from one trajectory of a neutral atom into a slab at rest, by Born–Oppenheimer dynamics in VASP in the functional that is named. It hasn't been checked against measurements."], "members": [{"member": "a point 0.1 Å from the highest Si atom", "note": "Its own record lists a doubt.", "r²SCAN": 22.07}, {"member": "point 1 of an evenly scattered sequence", "note": "Its own record lists a doubt.", "r²SCAN": 10.15}]}, {"quantity": "the potential energy at the step with the greatest force on the projectile, in eV", "methods_and_checks": ["Single points in VASP on structures from one r²SCAN trajectory for each member, counted from the slab at rest and the projectile far away. All the methods share those structures, and what an impact leaves is partly chance, so their agreement doesn't make a jump between members a trend. No such energy has been checked against a measurement."], "members": [{"member": "a point 0.1 Å from the highest Si atom", "note": "Its own record lists a doubt.", "r²SCAN": 21.5, "r²SCAN+rVV10": 21.32, "PBEsol": 20.46, "RPBE": 21.96}, {"member": "point 1 of an evenly scattered sequence", "note": "Its own record lists a doubt.", "r²SCAN": 12.52, "r²SCAN+rVV10": 12.28, "PBEsol": 11.88, "RPBE": 13.71}], "agreement": {"margin": 0.2, "all methods": {"on_each_member's_sign": {"agree": 2, "disagree": 0}, "on_each_pair's_order": {"agree": 1, "disagree": 0}}, "r²SCAN+rVV10 against r²SCAN": {"on_each_member's_sign": {"agree": 2, "disagree": 0}, "on_each_pair's_order": {"agree": 1, "disagree": 0}, "mean_difference": -0.21, "mean_absolute_difference_as_percent_of_the_mean_size": 1.2, "mean_absolute_difference_in_changes_between_members_as_percent_of_their_mean_size": 0.7}, "PBEsol against r²SCAN": {"on_each_member's_sign": {"agree": 2, "disagree": 0}, "on_each_pair's_order": {"agree": 1, "disagree": 0}, "mean_difference": -0.84, "mean_absolute_difference_as_percent_of_the_mean_size": 4.9, "mean_absolute_difference_in_changes_between_members_as_percent_of_their_mean_size": 4.5}, "RPBE against r²SCAN": {"on_each_member's_sign": {"agree": 2, "disagree": 0}, "on_each_pair's_order": {"agree": 1, "disagree": 0}, "mean_difference": 0.825, "mean_absolute_difference_as_percent_of_the_mean_size": 4.9, "mean_absolute_difference_in_changes_between_members_as_percent_of_their_mean_size": 8.1}}}, {"quantity": "the lasting energy of the relaxed slab and of all that left it, in eV", "methods_and_checks": ["Single points in VASP on structures from one r²SCAN trajectory for each member, counted from the slab at rest and the projectile far away. All the methods share those structures, and what an impact leaves is partly chance, so their agreement doesn't make a jump between members a trend. No such energy has been checked against a measurement. The periodic cells are small, which can change what leaves and the damage. Such cells were tested against much larger ones with Ar, on a learned potential. Where either cell lost an atom off its top, both lost as many in about 70%. The counts of broken bonds differed by 28% of their mean. Bonds are judged by distance."], "members": [{"member": "a point 0.1 Å from the highest Si atom", "note": "Its own record lists a doubt.", "r²SCAN": 3.44, "r²SCAN+rVV10": 3.58, "PBEsol": 3.25, "RPBE": 3.66}, {"member": "point 1 of an evenly scattered sequence", "note": "Its own record lists a doubt.", "r²SCAN": 3.7, "r²SCAN+rVV10": 3.53, "PBEsol": 3.48, "RPBE": 4.39}], "agreement": {"margin": 0.3, "all methods": {"on_each_member's_sign": {"agree": 2, "disagree": 0}, "on_each_pair's_order": {"agree": 0, "disagree": 0, "too_close_to_tell": 1}}, "r²SCAN+rVV10 against r²SCAN": {"on_each_member's_sign": {"agree": 2, "disagree": 0}, "on_each_pair's_order": {"agree": 0, "disagree": 0, "too_close_to_tell": 1}, "mean_difference": -0.015, "mean_absolute_difference_as_percent_of_the_mean_size": 4.3, "mean_absolute_difference_in_changes_between_members_as_percent_of_their_mean_size": null}, "PBEsol against r²SCAN": {"on_each_member's_sign": {"agree": 2, "disagree": 0}, "on_each_pair's_order": {"agree": 0, "disagree": 0, "too_close_to_tell": 1}, "mean_difference": -0.205, "mean_absolute_difference_as_percent_of_the_mean_size": 5.7, "mean_absolute_difference_in_changes_between_members_as_percent_of_their_mean_size": null}, "RPBE against r²SCAN": {"on_each_member's_sign": {"agree": 2, "disagree": 0}, "on_each_pair's_order": {"agree": 0, "disagree": 0, "too_close_to_tell": 1}, "mean_difference": 0.455, "mean_absolute_difference_as_percent_of_the_mean_size": 12.7, "mean_absolute_difference_in_changes_between_members_as_percent_of_their_mean_size": null}}}]}